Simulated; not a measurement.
{"series": "Selective deposition: HfCl₄ [hafnium tetrachloride] on a layer of each inhibitor on methylated amorphous SiO₂ (a model of SiOCH), with 2.8 Si–CH₃ and 1.4 OH per nm²", "what_changes": "the inhibitor", "about": "These values are gathered from the members' own records, and the series may have further members that aren't given here. A pair of members is compared in the methods that have both. The methods disagree on it if two put it in opposite orders, each by more than any stated margin, and it's otherwise too close to tell if one is within that margin. Signs are counted likewise. A percentage is null where the mean size is within the margin. Agreement between methods doesn't show that they're right.", "quantities": [{"quantity": "the whole precursor's adsorption energy on the full layer, in eV", "methods_and_checks": ["Plane-wave PAW DFT on slabs in the DFT code. Learned potentials proposed the structures, r²SCAN+rVV10 converged them, and any other method is a single point on those. Energies have no zero-point terms. Each member has the fastest of its searched reactions, by transition-state theory at 250 °C and 10 Pa, so the sort can change along the series. A product can fall back until its by-product leaves, or until a further step uses it up, which is assumed to take a second. An H atom that splits off an arriving molecule on a metal is assumed not to return. The layer is one packing in a small periodic cell, on an ideal slab, and a missing molecule repeats in every cell. A real layer has a range of gaps, and boundaries and dirt, and can spread aside to make room. A co-reactant can also change it, as by hydrolysing a silane's remaining ligands. So these numbers don't say whether a real film grows. No barrier in a layer has been checked against a measurement. Forty cases on layers were searched again, from another seed and with twice the effort. In r²SCAN+rVV10, 76 bound states moved by 0.06 eV on average (5% of the binding), and three were lower by 0.2 to 0.9 eV. 126 reactions' tops moved by 0.15 eV (13% of their mean distance from the gas's level): 12 were lower by 0.2 to 1.3 eV, and 14 higher by 0.2 to 1.0. So the fastest rate at 250 °C moved over a hundredfold on 17 of 75 faces. Both searches share their potentials and their rules for sites, and can miss the same path. These are calculated steps on ideal slabs, and no forecast of whether or where a film grows, even where the methods agree. A rule that we built on such steps called 22 of 50 published cases of selective deposition rightly (44%), where always saying “no selectivity” gets 25."], "members": [{"member": "AcOH [acetic acid]", "r²SCAN+rVV10": -0.99, "rev-vdW-DF2": -0.88, "optB88-vdW": -1.09, "HSE06-D3(BJ)": -1.15, "ωB97M-V": -1.06}, {"member": "BuPO₃H₂ [butylphosphonic acid]", "r²SCAN+rVV10": -1.66, "rev-vdW-DF2": -1.43, "optB88-vdW": -1.65, "HSE06-D3(BJ)": -1.74, "ωB97M-V": -1.77}, {"member": "SiMe₂(NMe₂)₂ [bis(dimethylamino)dimethylsilane]", "r²SCAN+rVV10": -0.48, "rev-vdW-DF2": -0.42, "optB88-vdW": -0.65, "HSE06-D3(BJ)": -0.68, "ωB97M-V": -0.54}, {"member": "SiMe₃(NMe₂) [(dimethylamino)trimethylsilane]", "r²SCAN+rVV10": -0.45, "rev-vdW-DF2": -0.41, "optB88-vdW": -0.62, "HSE06-D3(BJ)": -0.63, "ωB97M-V": -0.5}], "agreement": {"margin": 0.1, "all methods": {"on_each_member's_sign": {"agree": 4, "disagree": 0}, "on_each_pair's_order": {"agree": 5, "disagree": 0, "too_close_to_tell": 1}}, "rev-vdW-DF2 against r²SCAN+rVV10": {"on_each_member's_sign": {"agree": 4, "disagree": 0}, "on_each_pair's_order": {"agree": 5, "disagree": 0, "too_close_to_tell": 1}, "mean_difference": 0.11, "mean_absolute_difference_as_percent_of_the_mean_size": 12.3, "mean_absolute_difference_in_changes_between_members_as_percent_of_their_mean_size": 15.0}, "optB88-vdW against r²SCAN+rVV10": {"on_each_member's_sign": {"agree": 4, "disagree": 0}, "on_each_pair's_order": {"agree": 5, "disagree": 0, "too_close_to_tell": 1}, "mean_difference": -0.108, "mean_absolute_difference_as_percent_of_the_mean_size": 12.6, "mean_absolute_difference_in_changes_between_members_as_percent_of_their_mean_size": 14.7}, "HSE06-D3(BJ) against r²SCAN+rVV10": {"on_each_member's_sign": {"agree": 4, "disagree": 0}, "on_each_pair's_order": {"agree": 5, "disagree": 0, "too_close_to_tell": 1}, "mean_difference": -0.155, "mean_absolute_difference_as_percent_of_the_mean_size": 17.3, "mean_absolute_difference_in_changes_between_members_as_percent_of_their_mean_size": 9.2}, "ωB97M-V against r²SCAN+rVV10": {"on_each_member's_sign": {"agree": 4, "disagree": 0}, "on_each_pair's_order": {"agree": 5, "disagree": 0, "too_close_to_tell": 1}, "mean_difference": -0.0725, "mean_absolute_difference_as_percent_of_the_mean_size": 8.1, "mean_absolute_difference_in_changes_between_members_as_percent_of_their_mean_size": 4.6}}}, {"quantity": "the energy of the fastest reaction's top on the full layer, from the reactants, in eV", "methods_and_checks": ["Plane-wave PAW DFT on slabs in the DFT code. Learned potentials proposed the structures, r²SCAN+rVV10 converged them, and any other method is a single point on those. Energies have no zero-point terms. Each member has the fastest of its searched reactions, by transition-state theory at 250 °C and 10 Pa, so the sort can change along the series. A product can fall back until its by-product leaves, or until a further step uses it up, which is assumed to take a second. An H atom that splits off an arriving molecule on a metal is assumed not to return. The layer is one packing in a small periodic cell, on an ideal slab, and a missing molecule repeats in every cell. A real layer has a range of gaps, and boundaries and dirt, and can spread aside to make room. A co-reactant can also change it, as by hydrolysing a silane's remaining ligands. So these numbers don't say whether a real film grows. No barrier in a layer has been checked against a measurement. Forty cases on layers were searched again, from another seed and with twice the effort. In r²SCAN+rVV10, 76 bound states moved by 0.06 eV on average (5% of the binding), and three were lower by 0.2 to 0.9 eV. 126 reactions' tops moved by 0.15 eV (13% of their mean distance from the gas's level): 12 were lower by 0.2 to 1.3 eV, and 14 higher by 0.2 to 1.0. So the fastest rate at 250 °C moved over a hundredfold on 17 of 75 faces. Both searches share their potentials and their rules for sites, and can miss the same path. These are calculated steps on ideal slabs, and no forecast of whether or where a film grows, even where the methods agree. A rule that we built on such steps called 22 of 50 published cases of selective deposition rightly (44%), where always saying “no selectivity” gets 25."], "members": [{"member": "AcOH [acetic acid]", "note": "O–H* + HfCl₄ → O–HfCl₃* + HCl.", "r²SCAN+rVV10": 0.28, "rev-vdW-DF2": 0.36, "optB88-vdW": 0.11, "HSE06-D3(BJ)": 0.15, "ωB97M-V": 0.27}, {"member": "BuPO₃H₂ [butylphosphonic acid]", "note": "[C₄H₉O₃P]H* + HfCl₄ → [C₄H₉O₃P]HfCl₃* + HCl, where the inhibitor's group is in square brackets. It rises to its products."}, {"member": "SiMe₂(NMe₂)₂ [bis(dimethylamino)dimethylsilane]", "note": "O–H* + HfCl₄ → O–HfCl₃* + HCl.", "r²SCAN+rVV10": 0.21, "rev-vdW-DF2": 0.29, "optB88-vdW": 0.06, "HSE06-D3(BJ)": 0.11, "ωB97M-V": 0.21}, {"member": "SiMe₃(NMe₂) [(dimethylamino)trimethylsilane]", "note": "O–H* + HfCl₄ → O–HfCl₃* + HCl.", "r²SCAN+rVV10": 0.23, "rev-vdW-DF2": 0.31, "optB88-vdW": 0.08, "HSE06-D3(BJ)": 0.14, "ωB97M-V": 0.24}], "agreement": {"margin": 0.1, "all methods": {"on_each_member's_sign": {"agree": 1, "disagree": 0, "too_close_to_tell": 2}, "on_each_pair's_order": {"agree": 0, "disagree": 0, "too_close_to_tell": 3}}, "rev-vdW-DF2 against r²SCAN+rVV10": {"on_each_member's_sign": {"agree": 3, "disagree": 0}, "on_each_pair's_order": {"agree": 0, "disagree": 0, "too_close_to_tell": 3}, "mean_difference": 0.08, "mean_absolute_difference_as_percent_of_the_mean_size": 33.3, "mean_absolute_difference_in_changes_between_members_as_percent_of_their_mean_size": null}, "optB88-vdW against r²SCAN+rVV10": {"on_each_member's_sign": {"agree": 1, "disagree": 0, "too_close_to_tell": 2}, "on_each_pair's_order": {"agree": 0, "disagree": 0, "too_close_to_tell": 3}, "mean_difference": -0.157, "mean_absolute_difference_as_percent_of_the_mean_size": 65.3, "mean_absolute_difference_in_changes_between_members_as_percent_of_their_mean_size": null}, "HSE06-D3(BJ) against r²SCAN+rVV10": {"on_each_member's_sign": {"agree": 3, "disagree": 0}, "on_each_pair's_order": {"agree": 0, "disagree": 0, "too_close_to_tell": 3}, "mean_difference": -0.107, "mean_absolute_difference_as_percent_of_the_mean_size": 44.4, "mean_absolute_difference_in_changes_between_members_as_percent_of_their_mean_size": null}, "ωB97M-V against r²SCAN+rVV10": {"on_each_member's_sign": {"agree": 3, "disagree": 0}, "on_each_pair's_order": {"agree": 0, "disagree": 0, "too_close_to_tell": 3}, "mean_difference": 0.0, "mean_absolute_difference_as_percent_of_the_mean_size": 2.8, "mean_absolute_difference_in_changes_between_members_as_percent_of_their_mean_size": null}}}]}